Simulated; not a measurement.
{"property": "nucleation of a metal on a surface: a small cluster, flat against heaped", "metal": "Pd", "atoms": 2, "substrate": "bare β-Mo₂N(001)", "series": ["Pd clusters on bare β-Mo₂N(001), by the number of atoms", "Clusters of 2 atoms on bare β-Mo₂N(001), by the metal", "Clusters of 2 Pd atoms, by the substrate"], "slab": "The slab was cut from the bulk crystal, with 4 atomic layers. The lowest 2 are held at the bulk's places. Its cell has 96 atoms. In r²SCAN+rVV10 this slab is slightly lower with weak magnetic moments, which may be an artefact of the functional.", "method": "Plane-wave PAW DFT, with a dipole correction, a 3×3 k-mesh and 0.15 eV of Gaussian smearing, from which the energies are extrapolated to none. PBEsol (cutoff 510 eV) chose the structures. r²SCAN+rVV10 (510 eV) and RPBE (510 eV) relaxed those again wherever they give a value, with no wider search. All are on r²SCAN+rVV10's lattice. In the DFT code each final energy had a search for lower electronic states with collinear spins, which doesn't try every magnetic order. There is no spin–orbit, zero-point or thermal term, and no vibrations were calculated. The free atom is in each method's lowest state, which needn't be the real atom's.", "search": "The learned potentials PET-MAD-S v1.6.0 and PET-OMat-S v1.0.0 (with D3) and a third one relaxed 350 random, grown and altered starts, and any that split or came within 4.3 Å of its periodic image was dropped. PBEsol at 450 eV on a 2×2 k-mesh shifted off Γ began to relax 9 of their low structures, and went on with 6, of which 3 had the full settings. A potential also chose some of the relaxations' steps, but every structure here ends on DFT's own forces (at most 0.06 eV/Å, or 0.08 in the other relaxed methods).", "definitions": "A cluster is heaped if an atom sits on top of others, or stands over 1.2 Å above one and clearly further from the slab, so an upright one counts. Any other is called flat, and can be tilted, puckered or even three-dimensional. Either may be a saddle. One under which a bond of the slab has parted counts apart, as reacted. Reactions, alloying and defects weren't searched for. But for their difference, the energies are of the lower of flat and heaped, and a positive binding is a gain.", "known_errors": "This method missed our own marks against measurements. In r²SCAN+rVV10, dimers' binding on metals had a median error of 47% (0.09 eV; always guessing the measured median gives 34%), too strong in 6 of 14, with the right sign in 10 of 11 changes over 0.1 eV. Lone atoms' binding, nearly all on metals, had a median error of 26% (0.53 eV; always guessing the measured median gives 15%), too strong in 21 of 26, with the right sign in 48 of 62 changes over 0.1 eV. Whether the flat cluster of six is the lower gave the observed wetting in 50 of 59 pairs, and wrongly said 'wets' in 9 and 'does not wet' in 0, while guessing that metals alone are wetted gets 50. No nitride, silica or passivated face was among these. A search of twice the effort from another seed, on 25 random pairs of this sort, ended over 0.1 eV lower for 8 of 129 structures and as much higher for 1 (by at most 1.2 eV, or 11% of that one's binding against free atoms). It found 6 forms that the first hadn't, and missed 3. With a denser mesh (and a metal one layer thicker) or a wider sheet, the binding per atom of 12 clusters of four against free atoms moved by at most 0.09 eV (2%). Heaped less flat moved by at most 0.11 eV (10% of its mean size), but for one case whose new search missed the lowest heap, by 2.0 eV.", "doubts": ["Bulk Pd is magnetic in r²SCAN+rVV10 and RPBE, which the real metal isn't.", "Some of these results are doubtful; see the notes after them."], "energies_eV": {"binding per atom, against lone adatoms": {"PBEsol": -0.46}, "binding of the last atom, against a lone adatom": {"PBEsol": -0.92}, "energy per atom over the bulk metal": {"PBEsol": 0.44}, "binding per atom, against free atoms": {"PBEsol": 4.01}}, "changes_of_form": ["In r²SCAN+rVV10 the flat cluster fell apart.", "In RPBE the flat cluster fell apart."], "forms_not_found": {"heaped": "Of the heaped structures that PBEsol followed, 2 became flat."}, "reacted_over_the_lowest_intact_in_PBEsol_eV": -0.34, "structures_in_PBEsol": {"surface_cell_ang": [[12.01, 0.0], [0.0, 12.01]], "flat": {"shape": "a line", "raised_atoms": 0, "distances_between_neighbours_ang": [2.88], "each_atom's_nearest_in_the_slab_ang": ["N 2.15", "Mo 2.63, Mo 2.70, Mo 2.77, Mo 2.84"], "heights_over_the_clean_slab's_highest_atom_but_H_ang": [1.73, 1.47], "largest_move_of_a_slab_atom_but_H_ang": 0.2, "bader_charge_e": -0.72, "atoms'_Hirshfeld_moments_muB": [0.0, 0.0], "moment_of_the_cell_muB": 0.0, "work_function_eV": 4.05, "binding_within_the_cluster_lifted_off_and_frozen_eV": 1.06, "binding_of_that_frozen_cluster_to_the_slab_eV": 6.96, "distance_to_its_periodic_image_ang": 9.4, "atoms_from_its_middle_ang": ["Pd 0.53 -1.33 0.13", "Pd -0.53 1.33 -0.13"], "nearest_slab_atoms_ang": ["N -0.62 -1.57 -1.67", "Mo 1.07 0.15 -1.85", "Mo -2.02 0.00 -1.94", "Mo 0.95 -3.02 -1.96", "Mo -1.98 2.94 -1.85", "Mo 0.92 2.96 -1.95", "N -3.57 1.51 -1.61"]}, "reacted": {"shape": "a line", "distances_between_neighbours_ang": [2.66], "each_atom's_nearest_in_the_slab_ang": ["Mo 2.66, Mo 2.70, Mo 2.74, Mo 2.85", "N 2.01"], "heights_over_the_clean_slab's_highest_atom_but_H_ang": [1.45, 1.14], "slab_bonds_parted": {"Mo–N": 3}, "largest_move_of_a_slab_atom_but_H_ang": 2.02, "bader_charge_e": -0.81, "atoms'_Hirshfeld_moments_muB": [0.0, 0.0], "moment_of_the_cell_muB": 0.0, "work_function_eV": 4.18, "distance_to_its_periodic_image_ang": 9.4, "atoms_from_its_middle_ang": ["Pd -1.32 0.01 0.16", "Pd 1.32 -0.01 -0.16"], "nearest_slab_atoms_ang": ["N 3.32 -0.04 -0.28", "Mo -0.05 1.51 -1.69", "Mo -0.15 -1.69 -1.52", "Mo -2.90 1.43 -1.57", "Mo 3.27 -1.46 -1.55", "Mo 3.32 1.48 -1.48", "Mo -2.90 -1.50 -1.67", "Mo 1.59 -0.01 -3.36", "N -1.47 3.04 -1.34"]}}, "lone_adatom": {"binding_against_the_free_atom_eV": {"PBEsol": 4.47, "r²SCAN+rVV10": 4.39, "RPBE": 3.34}, "in_PBEsol": {"each_atom's_nearest_in_the_slab_ang": ["Mo 2.69, Mo 2.69, Mo 2.75, Mo 2.75"], "heights_over_the_clean_slab's_highest_atom_but_H_ang": [1.45], "largest_move_of_a_slab_atom_but_H_ang": 0.06, "bader_charge_e": -0.52, "atoms'_Hirshfeld_moments_muB": [0.0], "moment_of_the_cell_muB": 0.0, "work_function_eV": 3.97}}, "free_atom's_unpaired_electrons": {"PBEsol": 0.0, "r²SCAN+rVV10": 0.0, "RPBE": 0.0}, "bulk_metal_cohesive_energy_eV": {"PBEsol": 4.44, "r²SCAN+rVV10": 4.44, "RPBE": 3.09}, "clean_slab_in_PBEsol": {"work_function_eV": 3.91}, "notes_on_the_results": {"doubts": ["With 2 Pd a reacted structure lies lower in PBEsol, so the intact ones that the energies use are only metastable.", "The clean slab is magnetic in r²SCAN+rVV10, which may be an artefact, and the energies there include whatever of that magnetism the metal quenches."]}, "run_times": ["relaxations with a learned potential, and not DFT, 4 runs (97 to 98 atoms): 1 to 8 s each on one shared H100.", "search for a cluster's structures on the learned potential PET-MAD-S v1.6.0, 2 runs (97 to 98 atoms): 300 to 515 s each on 8 vCPUs (AMD EPYC).", "search for a cluster's structures on the learned potential PET-OMat-S v1.0.0, 2 runs (97 to 98 atoms): 100 to 641 s each on 8 vCPUs (AMD EPYC, Intel Xeon).", "PBEsol points of a first look at a cluster, in the DFT code, 3 runs (97 to 98 atoms): 75 to 113 s each on 8 vCPUs (AMD EPYC, AMD EPYC 9755).", "PBEsol points of a first look at a cluster (first steps chosen on PET-MAD-S v1.6.0, corrected to them), in the DFT code, 3 runs (97 to 98 atoms): 92 to 182 s each on 8 vCPUs (AMD EPYC, Intel Xeon).", "PBEsol points of a first look at a cluster (first steps chosen on PET-OMat-S v1.0.0, corrected to them), in the DFT code, 6 runs (97 to 98 atoms): 98 to 155 s each on 8 vCPUs (AMD EPYC, AMD EPYC 9755, Intel Xeon).", "PBEsol points that relax a cluster (first steps chosen on PET-MAD-S v1.6.0, corrected to them), in the DFT code, 3 runs (97 to 98 atoms): 113 to 138 s each on 8 vCPUs (AMD EPYC).", "PBEsol points that relax a cluster, in the DFT code (98 atoms): 90 s on 8 vCPUs (AMD EPYC).", "PBEsol points that relax a cluster (first steps chosen on PET-OMat-S v1.0.0, corrected to them), in the DFT code, 3 runs (97 to 98 atoms): 50 to 768 s each on 8 vCPUs (AMD EPYC, Intel Xeon).", "PBEsol points that relax a cluster, with the search for lower states (first steps chosen on PET-MAD-S v1.6.0, corrected to them), in the DFT code (98 atoms): 832 s on 32 vCPUs (AMD EPYC).", "PBEsol points that relax a cluster, with the search for lower states (first steps chosen on PET-OMat-S v1.0.0, corrected to them), in the DFT code, 3 runs (97 to 98 atoms): 308 to 1,221 s each on 32 vCPUs (AMD EPYC, Intel Xeon).", "r²SCAN+rVV10 points that relax a cluster, with the search for lower states (first steps chosen on PET-OMat-S v1.0.0, corrected to them), in the DFT code, 2 runs (97 to 98 atoms): 705 to 1,664 s each on 32 vCPUs (AMD EPYC).", "RPBE points that relax a cluster, with the search for lower states (first steps chosen on PET-OMat-S v1.0.0, corrected to them), in the DFT code, 2 runs (97 to 98 atoms): 477 to 503 s each on 32 vCPUs (AMD EPYC).", "PBEsol single points of a cluster lifted off its slab, with the search for lower states, in the DFT code (2 atoms): 40 s on 8 vCPUs (Intel Xeon).", "r²SCAN+rVV10 relaxation of a clean slab (96 atoms): 4,029 s on 16 vCPUs (AMD EPYC).", "PBEsol relaxation of a clean slab, 2 runs (96 atoms): 168 to 531 s each on 16 vCPUs (AMD EPYC).", "test of whether clusters break a slab's bonds, on the learned potential PET-MAD-S v1.6.0 (100 atoms): 115 s on 4 vCPUs (Intel Xeon).", "test of whether clusters break a slab's bonds, on the learned potential PET-OMat-S v1.0.0 (100 atoms): 73 s on 4 vCPUs (Intel Xeon).", "drawing of a cluster's random starts, 14 runs (97 to 102 atoms): 2 to 4 s each on 4 vCPUs (AMD EPYC, Intel Xeon).", "RPBE relaxation of a clean slab, 2 runs (96 atoms): 236 to 641 s each on 16 vCPUs (AMD EPYC).", "PBEsol single point of a clean slab, with the search for lower states, in the DFT code (96 atoms): 425 s on 16 vCPUs (AMD EPYC).", "PBEsol states of a free atom in the DFT code (1 atoms): 21 s on 8 vCPUs (AMD EPYC).", "PBEsol relaxation of a bulk metal in the DFT code (1 atoms): 9 s on 8 vCPUs (AMD EPYC).", "r²SCAN+rVV10 single point of a clean slab, with the search for lower states, in the DFT code (96 atoms): 1,066 s on 16 vCPUs (AMD EPYC).", "r²SCAN+rVV10 states of a free atom in the DFT code (1 atoms): 108 s on 8 vCPUs (AMD EPYC).", "r²SCAN+rVV10 relaxation of a bulk metal in the DFT code (1 atoms): 13 s on 8 vCPUs (AMD EPYC).", "RPBE single point of a clean slab, with the search for lower states, in the DFT code (96 atoms): 553 s on 16 vCPUs (AMD EPYC).", "RPBE states of a free atom in the DFT code (1 atoms): 17 s on 8 vCPUs (AMD EPYC).", "RPBE relaxation of a bulk metal in the DFT code (1 atoms): 14 s on 8 vCPUs (AMD EPYC)."]}